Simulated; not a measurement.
{"property": "segregation of a dopant, solute or vacancy to a planar fault", "host": "InAs", "host_structure": "zinc-blende", "fault": "antiphase boundary on (1 1 0)", "guest": "Mn on a site of In, at a charge of −1", "series": ["Guests on sites of In at the antiphase boundary on (1 1 0) in zinc-blende InAs"], "definition": "A segregation energy is that of the cell with the guest at a site, less that with it at the reference, 7.5 Å from the fault's middle. A negative one means that the fault binds the guest. The two elements change places across the boundary, so that as built like atoms bond, as many of each. As the clean fault relaxed, its two sides moved 0.6 Å sideways from the ideal structure's. The cell has a uniform background of opposite charge, and no free carriers. The record is for this charge alone, which needn't be the stable one.", "method": "r²SCAN, with plane waves and PAW, in a fixed periodic cell of 128 sites, in which the faults lie 17 Å apart and the guest 10.6 Å from its images. The learned potential PET-MAD, which knows no charge, relaxed 16 starts, with the guest or its neighbours pushed off each site. r²SCAN relaxed every atom, from each ideal site, shaken and without symmetry. The plane waves faded out smoothly about a cutoff of 480 eV, with Gaussian smearing of 0.01 eV, and energies are taken to zero width. The k-mesh was 2×2×1, shifted off Γ. The DFT code's search for lower electronic states ran on each final structure, and included magnetic ones. HSE06 and PBEsol repeated the main sites as single points on r²SCAN's structures, at 360 and 360 eV. The structures were scaled by 0.996 for PBEsol, which brings the pure host to that functional's own volume. There is no spin–orbit coupling, and no vibration or temperature. Neighbours are listed out to 3.23 Å, or to 1.22 times the nearest one's distance if that is more.", "known_errors": "No segregation energy has been checked against a measurement. Wider or longer cells moved ten guests' energies by 0.003 eV (3%) on average, and at most by 0.019. A search with about three times the starts, and harder shakes, changed one of 32 cases drawn at random by over 0.01 eV: an interstitial H, by 0.08. None of those guests had a lone pair.", "segregation_energy_on_the_site_nearest_the_fault's_middle_eV": {"r2SCAN": 0.339, "HSE06": 0.374, "PBEsol": 0.268}, "agreement": "The methods agree on the sign. They span 0.106, or 32% of their mean size.", "lowest_site_near_the_fault": {"height_ang": -3.22, "segregation_energy_eV": {"r2SCAN": -0.042, "HSE06": -0.047, "PBEsol": -0.04}}, "sites": [{"height_ang": -1.04, "segregation_energy_eV": {"r2SCAN": 0.339, "HSE06": 0.374, "PBEsol": 0.268}, "r2SCAN": {"without_the_guest": {"neighbours_ang": "1 As at 2.645, 2 As at 2.674, 1 In at 2.766", "bader_charge_e": 0.59}, "neighbours_ang": "1 As at 2.508, 2 As at 2.527, 1 In at 2.720", "move_off_the_site_ang": 0.25, "bader_charge_e": 0.84, "moment_muB": 4.4, "gap_on_a_mesh_that_misses_the_band_edges_eV": 0.82}}, {"height_ang": -3.22, "segregation_energy_eV": {"r2SCAN": -0.042, "HSE06": -0.047, "PBEsol": -0.04}, "r2SCAN": {"without_the_guest": {"neighbours_ang": "2 As at 2.641, 1 As at 2.658, 1 As at 2.696", "bader_charge_e": 0.84}, "neighbours_ang": "2 As at 2.537, 1 As at 2.556, 1 As at 2.585", "move_off_the_site_ang": 0.02, "bader_charge_e": 0.97, "moment_muB": 4.43, "gap_on_a_mesh_that_misses_the_band_edges_eV": 1.03}}, {"height_ang": -5.46, "segregation_energy_eV": {"r2SCAN": 0.001}, "r2SCAN": {"without_the_guest": {"neighbours_ang": "2 As at 2.638, 2 As at 2.645", "bader_charge_e": 0.84}, "neighbours_ang": "1 As at 2.530, 3 As at 2.537", "move_off_the_site_ang": 0.02, "bader_charge_e": 0.96, "moment_muB": 4.41, "gap_on_a_mesh_that_misses_the_band_edges_eV": 1.07}}, {"height_ang": -7.54, "role": "the reference", "stands_at_eV": 0.0, "r2SCAN": {"without_the_guest": {"neighbours_ang": "3 As at 2.647, 1 As at 2.651", "bader_charge_e": 0.84}, "neighbours_ang": "3 As at 2.542, 1 As at 2.547", "move_off_the_site_ang": 0.01, "bader_charge_e": 0.97, "moment_muB": 4.42, "gap_on_a_mesh_that_misses_the_band_edges_eV": 1.16}}], "clean_fault_r2SCAN": {"energy_mJ_per_m2": 436, "expansion_along_the_normal_ang": 0.04, "volume_for_each_site_ang3": 28.57}, "perfect_crystal_r2SCAN": {"space_group": "F-43m (216)", "unstrained_cell_to_which_the_indices_refer": {"a_ang": 6.109, "b_ang": 6.109, "c_ang": 6.109, "alpha": 90.0, "beta": 90.0, "gamma": 90.0}, "bulk_modulus_at_fixed_shape_and_sites_GPa": 57, "unstrained_gap_eV": 0.09}, "structures_r2SCAN": {"about": "The atoms are those nearest the guest, in Å from it, with z along the fault's normal.", "cell_ang": [[8.64, -6.109, 0.0], [8.64, 6.109, 0.0], [0.0, 0.0, 34.639]], "at_a_height_of_-1.04_ang": ["Mn 0.000 0.000 0.000", "As 0.000 -1.509 -2.004", "As 2.119 1.369 0.145", "As -2.119 1.369 0.145", "In 0.000 -1.853 1.991", "As 2.168 2.544 2.297", "As -2.168 2.544 2.297", "In 0.000 -0.068 -4.199", "In 2.180 3.030 -1.955", "In -2.180 3.030 -1.955", "In -2.135 -3.046 -1.983", "In 2.135 -3.046 -1.983", "In 4.298 -0.163 0.183", "In -4.298 -0.163 0.183", "As 0.000 -0.670 4.432", "In 0.000 4.106 2.249", "As -2.114 -3.549 2.286", "As 2.113 -3.549 2.286"], "at_the_reference": ["Mn 0.000 0.000 0.000", "As -2.076 1.463 -0.073", "As 2.076 1.464 -0.074", "As 0.000 -1.478 -2.071", "As -0.001 -1.473 2.079", "In 2.120 -3.024 2.065", "In -2.123 -3.024 2.065", "In 2.171 3.039 2.021", "In -2.173 3.039 2.022", "In 0.000 -0.029 -4.254", "In -0.001 0.002 4.259", "In 4.287 0.041 -0.004", "In -4.287 0.041 -0.004", "In -2.120 -3.028 -2.222", "In 2.120 -3.028 -2.222", "In -2.174 3.036 -2.179", "In 2.174 3.037 -2.179"]}, "run_times": ["r²SCAN relaxation of the perfect crystal, in the DFT code (2 atoms): 10 s on 8 vCPUs (AMD EPYC).", "a search of a boundary's structures on the learned potential PET-MAD (32 atoms): 30 s on 16 vCPUs (AMD EPYC).", "r²SCAN relaxation of a fault, with single points of it and of the perfect crystal, in the DFT code (32 atoms): 606 s on 16 vCPUs (AMD EPYC 9755).", "a search of a guest's sites and forms on the learned potential PET-MAD (128 atoms): 59 s on 16 vCPUs (AMD EPYC).", "r²SCAN runs of the wide cell without a guest, in the DFT code, 2 runs (128 atoms): 61 to 507 s each on 16 vCPUs (Intel Xeon).", "r²SCAN relaxation and single point of a guest at one site, in the DFT code, 4 runs (128 atoms): 654 to 1,283 s each on 16 vCPUs (AMD EPYC, Intel Xeon).", "HSE06 single points on r²SCAN's structures, in the DFT code (128 atoms): 2,556 s on 32 vCPUs (AMD EPYC).", "PBEsol search for the perfect crystal's volume, in the DFT code (2 atoms): 4 s on 8 vCPUs (AMD EPYC).", "PBEsol single points on r²SCAN's structures, in the DFT code, 3 runs (128 atoms): 219 to 456 s each on 16 vCPUs (Intel Xeon, Intel Xeon Platinum 8488C)."]}